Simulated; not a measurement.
{"property": "energy of a planar fault in a random alloy", "host": "W", "host_structure": "bcc", "alloy": "W(1−x)Ru(x) at x = 0.083", "fault": "midpoint of the slip by 1/2[1 -1 1] on (1 1 0)", "series": ["The midpoint of the slip by 1/2[1 -1 1] on (1 1 0) in bcc W(1−x)Ru(x)", "The midpoint of the slip by 1/2[1 -1 1] on (1 1 0) in bcc W with a guest on a twelfth of the sites of W"], "definition": "The energy is the excess over the same cell before it slips, for each unit of area. The midpoint lies at or near the top of the slip's barrier. It's the mean over six planes, each slipped in turn, with no atoms changing places, and so with no segregation. The alloy is taken as random, in the host's structure, and needn't be stable so.", "method": "r²SCAN, with plane waves and PAW, in a leaning periodic cell of 72 atoms with no vacuum, and one fault in its 13 Å. The cell is a special quasirandom one of our own making, with as many guests in each plane, annealed so that their pairs, and the changes in those on slipping, are near a random alloy's. Its volume and atoms were relaxed. After each slip the atoms and the cell's height relaxed again, with each atomic plane's centre held sideways. The plane waves faded out smoothly about a cutoff of 450 eV, with Gaussian smearing of 0.2 eV, and energies are taken to zero width. It was relaxed on 3×3×2 k-points, and its energy is on 6×5×4. The DFT code's search for lower electronic states ran on each final structure, on the coarser mesh, and included magnetic ones. PBEsol and RPBE repeated every slip as single points on r²SCAN's structures, at 360 and 360 eV. The structures were scaled by 0.995 for PBEsol and 1.009 for RPBE, which brings the pure host to that functional's own volume. There is no spin–orbit coupling, and no vibration or temperature. r²SCAN took 3 such cells, from different seeds, and the energy is their mean. The other methods took the first alone, and add r²SCAN's change from that to the mean. The details below are the first's.", "known_errors": "The energy of slip hasn't been checked against measurements. Denser k-meshes moved three metallic alloys' energies by about 2 mJ/m² or less, which is up to a third of a small one. Six pure metals in this short cell were within 3 mJ/m² of their own records, which is 16% for Ag. Dilute cells from different seeds can be alike, and then understate the error. ", "fault_energy_mJ_per_m2": {"r2SCAN": 1592, "PBEsol": 1492, "RPBE": 1387}, "agreement": "The methods agree on the sign. They span 205, or 14% of their mean size.", "by_cell_r2SCAN_mJ_per_m2": [1588, 1594, 1594], "by_slip_mJ_per_m2": {"r2SCAN": [1572, 1614, 1609, 1614, 1580, 1539], "PBEsol": [1473, 1511, 1512, 1509, 1478, 1443], "RPBE": [1369, 1407, 1405, 1405, 1374, 1340]}, "standard_deviation_of_single_slips_r2SCAN_mJ_per_m2": 30.0, "at_the_fault_r2SCAN": {"on_the_coarser_mesh_mJ_per_m2": 1594, "expansion_along_the_normal_ang": 0.17, "bonds_across_a_plane": {"Ru–Ru": {"count": 0.2, "mean_ang": 2.892}, "Ru–W": {"count": 3.7, "mean_ang": 2.807}, "W–W": {"count": 20.2, "mean_ang": 2.777}}}, "before_the_slip_r2SCAN": {"a_ang": 3.158, "a_over_the_host's": 0.9967, "bonds_in_the_cell": {"Ru–Ru": {"count": 2.0, "mean_ang": 2.95}, "Ru–W": {"count": 46.0, "mean_ang": 2.743}, "W–W": {"count": 241.0, "mean_ang": 2.733}}, "mean_bader_charges_e": {"W": 0.07, "Ru": -0.72}, "cell_ang": [[7.294, -5.158, 0.0], [1.823, 10.315, 0.0], [0.0, 0.0, 13.4]], "atoms_ang": ["W 0.910 1.292 1.120", "W 7.290 -1.273 1.103", "W 3.650 1.256 1.100", "W 2.734 3.866 1.114", "W 6.391 1.294 1.127", "W 5.467 3.857 1.119", "W 1.844 6.469 1.123", "W 8.196 3.867 1.130", "W 4.555 6.416 1.107", "Ru 1.871 -1.316 1.152", "W 5.463 -3.856 1.122", "W 4.583 -1.292 1.112", "W 0.013 -0.011 3.338", "W 6.392 -2.588 3.358", "W 2.726 0.024 3.367", "W 1.831 2.589 3.340", "W 5.455 -0.016 3.340", "W 4.561 2.586 3.356", "W 0.914 5.157 3.361", "W 7.291 2.577 3.348", "W 3.666 5.186 3.352", "W 2.742 7.713 3.390", "W 6.368 5.175 3.367", "Ru 3.623 -2.491 3.218", "W 0.913 1.297 5.590", "W 7.289 -1.291 5.579", "W 3.639 1.284 5.574", "W 2.757 3.876 5.602", "W 6.360 1.286 5.597", "W 5.487 3.857 5.567", "W 1.803 6.453 5.583", "W 8.203 3.870 5.582", "Ru 4.531 6.415 5.641", "W 1.839 -1.293 5.568", "W 5.451 -3.853 5.556", "W 4.540 -1.313 5.587", "W -0.018 0.011 7.820", "W 6.375 -2.586 7.806", "W 2.741 0.013 7.811", "W 1.806 2.582 7.831", "W 5.471 -0.012 7.821", "Ru 4.536 2.575 7.811", "W 0.912 5.156 7.816", "W 7.301 2.583 7.821", "W 3.645 5.173 7.826", "W 2.752 7.737 7.805", "W 6.345 5.134 7.784", "W 3.674 -2.571 7.846", "W 0.926 1.286 10.048", "W 7.264 -1.295 10.067", "W 3.664 1.280 10.078", "W 2.746 3.854 10.043", "W 6.372 1.308 10.020", "W 5.493 3.899 10.058", "W 1.816 6.436 10.050", "W 8.205 3.857 10.039", "W 4.551 6.443 10.040", "W 1.825 -1.287 10.055", "Ru 5.487 -3.854 10.072", "W 4.543 -1.277 10.037", "W 0.001 -0.011 12.297", "W 6.391 -2.598 12.292", "W 2.722 0.001 12.273", "W 1.821 2.575 12.282", "Ru 5.487 -0.008 12.282", "W 4.556 2.580 12.281", "W 0.923 5.155 12.277", "W 7.287 2.563 12.279", "W 3.657 5.167 12.279", "W 2.735 7.731 12.279", "W 6.380 5.145 12.292", "W 3.666 -2.559 12.288"]}, "run_times": ["r²SCAN relaxation of the perfect crystal, in the DFT code (1 atoms): 11 s on 8 vCPUs (AMD EPYC).", "r²SCAN relaxation and single point of the perfect alloy, in the DFT code, 3 runs (72 atoms): 795 to 1,747 s each on 16 vCPUs (AMD EPYC, Intel Xeon).", "r²SCAN relaxation and single point of the alloy, slipped on one plane, in the DFT code, 18 runs (72 atoms): 799 to 2,523 s each on 16 vCPUs (AMD EPYC, Intel Xeon).", "PBEsol search for the perfect crystal's volume, in the DFT code (1 atoms): 5 s on 8 vCPUs (AMD EPYC).", "PBEsol single points on r²SCAN's structures, in the DFT code, 7 runs (72 atoms): 249 to 997 s each on 16 vCPUs (AMD EPYC, AMD EPYC 9755, Intel Xeon).", "RPBE search for the perfect crystal's volume, in the DFT code (1 atoms): 5 s on 8 vCPUs (AMD EPYC).", "RPBE single points on r²SCAN's structures, in the DFT code, 7 runs (72 atoms): 247 to 576 s each on 16 vCPUs (AMD EPYC, AMD EPYC 9755, Intel Xeon)."]}